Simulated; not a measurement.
{"material": "P6₃/mcm Zr₅Al₃C(0001) on Fm-3m Li₂O(111)", "family": "metals on semiconductors and insulators", "design": {"substrate": "Li2O", "film": "Zr5Al3C", "fit": 1}, "method": "One abrupt interface between two stoichiometric slabs in vacuum, at 0 K, with the film strained to the substrate. Indices are on the axes of each space group's standard setting. Each crystal was relaxed beforehand in r²SCAN+rVV10 in VASP. The learned potential PET-MAD ranked its faces and endings, and with D3 chose the arrangement, and but for magnetic metals and some other magnets set the film's thinning and inner displacements and each slab's far face, which DFT holds as they are. r²SCAN+rVV10 in our DFT code (PAW, 480 eV, dipole correction) relaxed up to 6 Å on each side of the interface, and the same atoms of each slab alone, for up to three pairs of endings. The values are those of the pair with the highest work of separation less the cost of its two cuts, which is the potential's less what the bare slabs gain in DFT. That pair's bare film is then compared, by its shape, with a table, made once beforehand, of the substrates that this library's calculations relaxed for the same cut of its face. Here the most like of them lies clearly above the lowest in a cell that tiles this one, of those with no more paired anions. So the film is also started from that lowest slab, strained to fit, and relaxed and run in the same way as the search's. It ends 0.36 J/m² lower, so the work of separation, the film's bare levels and the dipole are that film's. Band edges are those of the unstrained bulk crystals in HSE06, plus any spin–orbit shift, lined up by the atoms' potentials in each slab's middle, and followed to the interface along any field there.", "check_against_measurements": {"summary": "The barriers were compared with published measurements on 249 pairs, whatever face was measured and with a pair's two barriers related by its measured gap, and were 0.45 eV off for electrons and 0.53 for holes (root mean square), with the largest misses on wide gaps. Their differences between two substrates under one metal beat predicting none, though for electrons only narrowly without the gaps of over 5 eV, but those between two metals on one substrate didn't: they were 0.44 eV off against 0.38, though 70% of those measured at 0.2 eV or more had the right sign. The works were compared with those of 62 pairs, mostly from liquid drops on ceramics or glass and then raised by 28% (the median by which the solid metals' calculated surface energies exceed their liquids' measured surface tensions), and were 0.76 J/m² too high on average, most of all on nitrides, SiC and diamond, and their differences were worse than predicting none (1.04 against 0.54 J/m²). The dipole is unchecked. Where two metals' barriers were calculated to differ by 0.65 eV or more, the measured difference was typically a third of that, so a ranking of metals is the calculation's, and may not hold in real contacts. The 25 electron barriers that were calculated at 0.6 eV or less, with 1.5 eV or more for holes, were 0.5 eV too low on average. About a fifth of the library was added after this comparison: most of its magnets, ordered alloys and semimetals, every crystal of over 24 atoms, and those with Pr, Nd or a noble gas. Eleven electron barriers with those metals, seven of them Cr's, were then 0.77 eV off, or 0.43 without Cr on BN, which was 2.2 eV too low. Three more were stopped unfinished.", "properties": {"electron barrier": {"bar": "missed, with an error in a change of substrate of 0.63 eV, against a bar of 0.40 and 1.31 for predicting no change", "least_change_taken_as_resolved": "0.65 eV"}, "hole barrier": {"bar": "missed, with an error in a change of substrate of 0.80 eV, against a bar of 0.40 and 1.71 for predicting no change", "least_change_taken_as_resolved": "0.8 eV"}}, "failed": {"a barrier's change between two metals on one substrate": "an error of 0.44 eV, against a bar of 0.40 and 0.38 for predicting no change", "work of separation": "an error in a change of 1.04 J/m², against a bar of 0.45 and 0.54 for predicting no change"}}, "known_limit": "Against measurements of liquid metals on crystals with a gap, this method's works of separation did worse than predicting no change. They are those of ideal, clean faces, and can be many times the measured ones, above all on diamond, SiC and nitrides. Our DFT code often warns that a k-mesh, which is shifted off Γ, lacks the crystal's symmetry. For 107 bulk crystals with that warning, the HSE06 gaps were within 0.1 eV of VASP's. Its effect on the slabs is untested.", "warnings": ["Nothing tests how far the two crystals would react in time, or whether this interface could be grown. Other faces, endings or oxygen contents can give very different values."], "caution": "Some of these results are doubtful; see the notes after them.", "substrate": {"formula": "Li2O", "space_group": "Fm-3m", "lattice_lengths_A": [4.565, 4.565, 4.565], "face": "(111)", "cells_in_the_ending": 1, "outer_planes_before_relaxing": "Li, O at 0.7 Å, Li at 1.3 Å, Li at 2.6 Å", "on_the_relaxed_bare_face": "each element's outermost atom lies at a depth of 0.0 Å for Li and 0.6 Å for O", "hse06_gap_eV": 6.67, "r2scan_rvv10_gap_without_spin_orbit_coupling_eV": 5.72, "spin_orbit_coupling_included": false, "bare_ionisation_energy_eV": 4.97, "bare_electron_affinity_eV": -1.69}, "film": {"formula": "Zr5Al3C", "space_group": "P6_3/mcm", "lattice_lengths_A": [8.297, 8.297, 5.617], "face": "(0001)", "cells_in_the_ending": 1, "outer_planes_before_relaxing": "Zr₂C, Zr₃Al₃ at 1.4 Å, Zr₂C at 2.8 Å", "on_the_relaxed_bare_face": "each element's outermost atom lies at a depth of 0.0 Å for Zr, 0.4 Å for C and 1.2 Å for Al", "note": "The lattice lengths are the unstrained crystal's, and the bare levels the strained film's.", "bare_work_function_eV": 3.24}, "fit": "1 cell of Zr₅Al₃C(0001) on 7 of Li₂O(111), with [11-20] along [2-31], in 63.2 Å² and 192 atoms; the film is strained by +2.9% and +2.9% in the plane and −3.2% along its normal", "values": {"electron_barrier_eV": 2.9, "hole_barrier_eV": 3.76, "work_of_separation_J_per_m2": 0.79, "shortest_distance_across_A": 2.04, "interface_dipole_eV": 2.03}, "standard_errors": {"electron_barrier_eV": 0.23, "hole_barrier_eV": 0.23, "work_of_separation_J_per_m2": 0.16, "shortest_distance_across_A": 0.06, "interface_dipole_eV": 0.72}, "definitions": {"electron_barrier_eV": "The substrate's conduction edge less the Fermi level.", "hole_barrier_eV": "The Fermi level less the substrate's valence edge.", "work_of_separation_J_per_m2": "The energy to part the interface into two relaxed slabs, with the film still strained.", "shortest_distance_across_A": "The shortest distance between an atom of the substrate and one of the film.", "interface_dipole_eV": "How far joining raises the film's levels against the substrate's, from where a common vacuum level puts them.", "standard_errors": "Rough allowances for tied endings or joined cells, a field in a slab, charge in r²SCAN's bands or a semimetal's gap on the k-mesh. They aren't statistical, and leave out the method's own error."}, "search": ["the learned potential PET-MAD, with D3's dispersion, relaxed 32 placings of 2 pairs of endings, and has a work of separation of 1.39 J/m² for this one, against its own bare slabs", "Li₂O ends, before relaxing and in one cell of its face, in Li, O at 0.7 Å, Li at 1.3 Å, Li at 2.6 Å", "Zr₅Al₃C ends, before relaxing and in one cell of its face, in Zr₂C, Zr₃Al₃ at 1.4 Å, Zr₂C at 2.8 Å"], "other_endings": ["with Zr₅Al₃C ending in Zr₃Al₃, Zr₂C at 1.4 Å, Zr₃Al₃ at 2.8 Å, the search's own cells rank 0.03 J/m² behind in the same DFT, and that pair was taken no further", "another pair of endings ties with the first, in this ranking or in the potential's alone, so its values could have come first"], "bonding": "shortest distance across 2.04 Å (Zr–O, the film's atom first); contacts within 1.17 times their covalent radii and 0.7 Å of both atoms' shortest: Zr–O 3.2 per nm² at 2.04–2.07 Å, Zr–Li 11.1 per nm² at 2.61–3.52 Å", "structure": {"cell_A": [[-1.614, 8.386, 0.0], [-6.455, -5.591, 0.0], [0.0, 0.0, 44.8]], "symbols": "Li O Li Li O Li Li O Li Li O Li Li O Li Li O Li Li O Li Li O Li Li O Li Li O Li Li O Li Li O Li Li O Li Li O Li Li O Li Li O Li Li O Li Li O Li Li O Li Li O Li Li O Li Li O Li Li O Li Li O Li Li O Li Li O Li Li O Li Li O Li Li O Li Li O Li Li O Li Li O Li Li O Li Li O Li Li O Li Li O Li Li O Li Li O Li Li O Li Li O Li Li O Li Li O Li Li O Li Li O Li Li O Li Li O Li Li O Li Li O Li Li O Li Zr Zr Zr Al Al Al Zr Zr C Zr Zr Zr Al Al Al Zr Zr C Zr Zr Zr Al Al Al Zr Zr C Zr Zr Zr Al Al Al Zr Zr C Zr Zr Zr Al Al Al Zr Zr C", "substrate_atoms": 147, "positions_from_the_learned_potential_A": [[-4.84, -0.93, 6.95], [-6.45, -0.0, 7.58], [-3.22, -1.86, 8.24], [-6.46, -0.0, 9.55], [-3.22, -1.86, 10.2], [-4.84, -0.93, 10.85], [-3.23, -1.86, 12.16], [-4.84, -0.93, 12.81], [-6.46, 0.0, 13.47], [-4.84, -0.93, 14.79], [-6.46, 0.0, 15.45], [-3.23, -1.86, 16.11], [-6.46, 0.0, 17.43], [-3.23, -1.86, 18.09], [-4.84, -0.93, 18.74], [-3.23, -1.84, 20.01], [-4.84, -0.96, 20.73], [-6.41, -0.03, 21.34], [-4.85, -0.97, 22.79], [-4.83, -2.79, 23.71], [-2.78, -1.6, 24.09], [-6.45, 1.86, 6.95], [-8.07, 2.79, 7.58], [-4.84, 0.93, 8.24], [-1.61, 8.38, 9.55], [-4.84, 0.93, 10.2], [-6.45, 1.86, 10.85], [-4.84, 0.93, 12.16], [-6.46, 1.86, 12.81], [-8.07, 2.8, 13.47], [-6.46, 1.86, 14.79], [-8.07, 2.8, 15.45], [-4.84, 0.93, 16.11], [-8.07, 2.8, 17.43], [-4.84, 0.93, 18.09], [-6.46, 1.86, 18.74], [-4.83, 0.93, 20.04], [-6.44, 1.85, 20.69], [-6.41, -5.53, 21.34], [-6.47, 1.79, 22.6], [-6.48, -0.02, 23.31], [-4.84, 0.87, 24.01], [-3.23, 1.86, 6.95], [-4.84, 2.79, 7.58], [-1.61, 0.93, 8.24], [-4.84, 2.79, 9.55], [-1.61, 0.93, 10.2], [-3.23, 1.86, 10.85], [-1.61, 0.93, 12.16], [-3.23, 1.86, 12.81], [-4.84, 2.8, 13.47], [-3.23, 1.86, 14.79], [-4.84, 2.8, 15.45], [-1.61, 0.93, 16.11], [-4.84, 2.8, 17.43], [-1.61, 0.93, 18.09], [-3.23, 1.86, 18.74], [-1.62, 0.93, 20.04], [-3.2, 1.88, 20.73], [-4.83, 2.79, 21.36], [-3.25, 1.84, 22.71], [-3.19, 0.01, 23.27], [-1.52, 0.56, 23.96], [-4.84, 4.66, 6.95], [-4.84, -2.8, 7.58], [-3.22, 3.73, 8.24], [-4.84, -2.8, 9.55], [-3.22, 3.73, 10.2], [-4.84, 4.66, 10.85], [-3.23, 3.73, 12.16], [-4.84, 4.66, 12.81], [-4.84, -2.8, 13.47], [-4.84, 4.66, 14.79], [-4.84, -2.8, 15.45], [-3.23, 3.73, 16.11], [-4.84, -2.8, 17.43], [-3.23, 3.73, 18.09], [-4.84, 4.66, 18.74], [-3.23, 3.71, 20.03], [-4.9, 4.67, 20.71], [-4.88, -2.78, 21.2], [-4.97, 4.7, 22.67], [-4.83, 2.76, 23.29], [-3.52, 4.0, 23.97], [-6.45, -3.73, 6.95], [-1.61, 2.79, 7.58], [-6.45, 3.73, 8.24], [-1.61, 2.79, 9.55], [-6.45, 3.73, 10.2], [-6.45, -3.73, 10.85], [-6.46, 3.73, 12.16], [-6.46, -3.73, 12.81], [-1.61, 2.8, 13.47], [-6.46, -3.73, 14.79], [-1.61, 2.8, 15.45], [-6.46, 3.73, 16.11], [-1.61, 2.8, 17.43], [-6.46, 3.73, 18.09], [-6.46, -3.73, 18.74], [-6.44, 3.7, 20.02], [-6.46, -3.69, 20.79], [-1.61, 2.8, 21.32], [-6.37, -3.74, 22.91], [-8.0, 2.74, 23.28], [-6.37, 3.23, 24.24], [-1.61, 4.66, 6.95], [-3.23, 5.59, 7.58], [-6.45, -1.86, 8.24], [-3.23, 5.59, 9.55], [-6.45, -1.86, 10.2], [-1.61, 4.66, 10.85], [-6.46, -1.86, 12.16], [-1.61, 4.66, 12.81], [-3.23, 5.59, 13.47], [-1.61, 4.66, 14.79], [-3.23, 5.59, 15.45], [-6.46, -1.86, 16.11], [-3.23, 5.59, 17.43], [-6.46, -1.86, 18.09], [-1.61, 4.66, 18.74], [-6.48, -1.85, 20.02], [-1.63, 4.64, 20.73], [-3.3, 5.57, 21.28], [-1.67, 4.92, 22.61], [-1.8, 2.7, 23.79], [-6.94, -1.5, 24.37], [-1.61, -0.93, 6.95], [-3.23, -0.0, 7.58], [-1.61, 6.52, 8.24], [-3.23, -0.0, 9.55], [-1.61, 6.52, 10.2], [-1.61, -0.93, 10.85], [-1.61, 6.52, 12.16], [-1.61, -0.93, 12.81], [-3.23, -0.0, 13.47], [-1.61, -0.93, 14.79], [-3.23, -0.0, 15.45], [-1.61, 6.52, 16.11], [-3.23, -0.0, 17.43], [-1.61, 6.52, 18.09], [-1.61, -0.93, 18.74], [-1.61, 6.53, 20.04], [-1.6, -0.93, 20.67], [-3.22, -0.01, 21.37], [-1.45, -1.02, 22.51], [-3.27, 5.63, 23.2], [-1.48, 6.63, 24.35], [-5.85, 0.55, 37.77], [-6.46, -5.26, 37.77], [-2.74, 5.5, 37.77], [-2.85, -0.49, 37.84], [-7.06, -2.15, 37.84], [-5.14, 3.42, 37.85], [-4.47, -2.54, 36.75], [-2.87, 2.13, 36.75], [-7.71, 1.19, 36.72], [-1.41, -0.99, 35.19], [-7.35, -0.65, 35.19], [-6.28, 2.42, 35.19], [-4.4, 0.05, 35.28], [-6.75, -3.76, 35.28], [-3.89, 4.5, 35.27], [-2.86, 2.12, 33.82], [-4.48, -2.53, 33.82], [-7.7, 1.19, 33.86], [-5.91, 0.57, 32.49], [-6.45, -5.33, 32.49], [-2.68, 5.54, 32.49], [-2.86, -0.49, 32.49], [-7.05, -2.15, 32.49], [-5.13, 3.43, 32.49], [-4.48, -2.53, 31.13], [-2.86, 2.13, 31.13], [-7.7, 1.2, 31.13], [-1.42, -0.99, 29.72], [-7.34, -0.65, 29.79], [-6.27, 2.42, 29.74], [-4.49, 0.07, 29.86], [-6.72, -3.81, 29.76], [-3.82, 4.5, 29.79], [-2.92, 2.0, 28.42], [-4.34, -2.45, 28.44], [-7.71, 1.17, 28.13], [-5.72, 0.47, 27.14], [-6.47, -5.16, 27.09], [-2.82, 5.37, 27.1], [-2.86, -0.49, 26.85], [-7.02, -2.21, 27.28], [-5.07, 3.42, 27.01], [-4.66, -2.66, 25.71], [-2.55, 2.25, 25.68], [-7.69, 1.15, 26.58]], "relaxed_positions_A": [[-4.84, -0.93, 6.95], [-6.45, -0.0, 7.58], [-3.22, -1.86, 8.24], [-6.46, -0.0, 9.55], [-3.22, -1.86, 10.2], [-4.84, -0.93, 10.85], [-3.23, -1.86, 12.16], [-4.84, -0.93, 12.81], [-6.46, 0.0, 13.47], [-4.84, -0.93, 14.79], [-6.46, 0.0, 15.45], [-3.23, -1.86, 16.11], [-6.46, 0.0, 17.43], [-3.23, -1.86, 18.09], [-4.84, -0.93, 18.74], [-3.24, -1.85, 20.06], [-4.85, -0.95, 20.74], [-6.44, -0.03, 21.39], [-4.87, -0.95, 22.81], [-4.77, -2.73, 23.73], [-2.95, -1.69, 24.01], [-6.45, 1.86, 6.95], [-8.07, 2.79, 7.58], [-4.84, 0.93, 8.24], [-1.61, 8.38, 9.55], [-4.84, 0.93, 10.2], [-6.45, 1.86, 10.85], [-4.84, 0.93, 12.16], [-6.46, 1.86, 12.81], [-8.07, 2.8, 13.47], [-6.46, 1.86, 14.79], [-8.07, 2.8, 15.45], [-4.84, 0.93, 16.11], [-8.07, 2.8, 17.43], [-4.84, 0.93, 18.09], [-6.46, 1.86, 18.74], [-4.84, 0.93, 20.07], [-6.44, 1.86, 20.7], [-6.4, -5.48, 21.42], [-6.46, 1.8, 22.64], [-6.47, 0.01, 23.36], [-4.8, 0.88, 24.08], [-3.23, 1.86, 6.95], [-4.84, 2.79, 7.58], [-1.61, 0.93, 8.24], [-4.84, 2.79, 9.55], [-1.61, 0.93, 10.2], [-3.23, 1.86, 10.85], [-1.61, 0.93, 12.16], [-3.23, 1.86, 12.81], [-4.84, 2.8, 13.47], [-3.23, 1.86, 14.79], [-4.84, 2.8, 15.45], [-1.61, 0.93, 16.11], [-4.84, 2.8, 17.43], [-1.61, 0.93, 18.09], [-3.23, 1.86, 18.74], [-1.61, 0.92, 20.06], [-3.2, 1.88, 20.73], [-4.82, 2.78, 21.4], [-3.2, 1.86, 22.77], [-3.15, 0.01, 23.27], [-1.51, 0.26, 24.22], [-4.84, 4.66, 6.95], [-4.84, -2.8, 7.58], [-3.22, 3.73, 8.24], [-4.84, -2.8, 9.55], [-3.22, 3.73, 10.2], [-4.84, 4.66, 10.85], [-3.23, 3.73, 12.16], [-4.84, 4.66, 12.81], [-4.84, -2.8, 13.47], [-4.84, 4.66, 14.79], [-4.84, -2.8, 15.45], [-3.23, 3.73, 16.11], [-4.84, -2.8, 17.43], [-3.23, 3.73, 18.09], [-4.84, 4.66, 18.74], [-3.23, 3.71, 20.07], [-4.89, 4.66, 20.73], [-4.91, -2.79, 21.31], [-4.98, 4.65, 22.71], [-4.82, 2.75, 23.32], [-3.55, 4.04, 24.08], [-6.45, -3.73, 6.95], [-1.61, 2.79, 7.58], [-6.45, 3.73, 8.24], [-1.61, 2.79, 9.55], [-6.45, 3.73, 10.2], [-6.45, -3.73, 10.85], [-6.46, 3.73, 12.16], [-6.46, -3.73, 12.81], [-1.61, 2.8, 13.47], [-6.46, -3.73, 14.79], [-1.61, 2.8, 15.45], [-6.46, 3.73, 16.11], [-1.61, 2.8, 17.43], [-6.46, 3.73, 18.09], [-6.46, -3.73, 18.74], [-6.44, 3.71, 20.05], [-6.46, -3.69, 20.74], [-1.57, 2.78, 21.37], [-6.43, -3.73, 23.25], [-8.0, 2.72, 23.35], [-6.35, 3.09, 24.39], [-1.61, 4.66, 6.95], [-3.23, 5.59, 7.58], [-6.45, -1.86, 8.24], [-3.23, 5.59, 9.55], [-6.45, -1.86, 10.2], [-1.61, 4.66, 10.85], [-6.46, -1.86, 12.16], [-1.61, 4.66, 12.81], [-3.23, 5.59, 13.47], [-1.61, 4.66, 14.79], [-3.23, 5.59, 15.45], [-6.46, -1.86, 16.11], [-3.23, 5.59, 17.43], [-6.46, -1.86, 18.09], [-1.61, 4.66, 18.74], [-6.47, -1.85, 20.04], [-1.62, 4.64, 20.74], [-3.28, 5.55, 21.33], [-1.67, 4.78, 22.71], [-1.77, 2.88, 23.78], [-6.87, -1.37, 24.51], [-1.61, -0.93, 6.95], [-3.23, -0.0, 7.58], [-1.61, 6.52, 8.24], [-3.23, -0.0, 9.55], [-1.61, 6.52, 10.2], [-1.61, -0.93, 10.85], [-1.61, 6.52, 12.16], [-1.61, -0.93, 12.81], [-3.23, 0.0, 13.47], [-1.61, -0.93, 14.79], [-3.23, 0.0, 15.45], [-1.61, 6.52, 16.11], [-3.23, 0.0, 17.43], [-1.61, 6.52, 18.09], [-1.61, -0.93, 18.74], [-1.61, 6.54, 20.08], [-1.6, -0.93, 20.66], [-3.22, 0.0, 21.39], [-1.48, -1.0, 22.52], [-3.26, 5.64, 23.23], [-1.55, 6.58, 24.33], [-5.85, 0.58, 37.85], [-6.46, -5.23, 37.85], [-2.74, 5.53, 37.85], [-2.85, -0.46, 37.92], [-7.06, -2.12, 37.92], [-5.13, 3.45, 37.93], [-4.47, -2.51, 36.83], [-2.86, 2.16, 36.84], [-7.71, 1.22, 36.8], [-1.41, -0.96, 35.27], [-7.35, -0.62, 35.27], [-6.28, 2.45, 35.27], [-4.4, 0.08, 35.36], [-6.75, -3.73, 35.36], [-3.89, 4.53, 35.36], [-2.86, 2.15, 33.9], [-4.47, -2.5, 33.9], [-7.7, 1.22, 33.94], [-5.9, 0.61, 32.57], [-6.45, -5.3, 32.57], [-2.68, 5.57, 32.57], [-2.85, -0.46, 32.57], [-7.05, -2.12, 32.57], [-5.13, 3.46, 32.57], [-4.47, -2.5, 31.21], [-2.86, 2.16, 31.21], [-7.7, 1.23, 31.21], [-1.42, -0.97, 29.81], [-7.36, -0.65, 29.91], [-6.27, 2.46, 29.84], [-4.51, 0.12, 30.02], [-6.73, -3.77, 29.82], [-3.85, 4.51, 29.86], [-2.92, 1.94, 28.49], [-4.32, -2.35, 28.56], [-7.69, 1.19, 28.27], [-5.74, 0.47, 27.28], [-6.48, -5.17, 27.19], [-2.79, 5.38, 27.25], [-2.88, -0.49, 26.78], [-6.99, -2.24, 27.44], [-5.01, 3.43, 27.1], [-4.68, -2.74, 25.77], [-2.4, 2.32, 25.67], [-7.69, 1.14, 26.7]], "largest_force_eV_per_A": 0.06}, "notes_on_the_results": {"warnings": ["Alone, the slab of Zr₅Al₃C has rearranged, moving an atom of C by 2.5 Å. Its bare levels are that slab's, and the work is measured against it.", "The joined cell is the search's own, and wasn't started again from the lower bare film, so it may not be the lowest. A lower one would have a higher work, and could have another line-up and dipole.", "The comparison with measurements had each search's own bare slabs and joined cell, so it doesn't test a work that is found this way."]}, "run_times": ["structure search with the learned potential PET-MAD and D3 (192 atoms): 380 s on 16 vCPUs (AMD EPYC).", "r²SCAN+rVV10 potentials and edges of a bulk crystal in our DFT code (3 atoms): 4 s on 16 vCPUs (AMD EPYC).", "HSE06 band edges of a bulk crystal in our DFT code (3 atoms): 4 s on 16 vCPUs (AMD EPYC).", "r²SCAN+rVV10 relaxation of a slab in our DFT code, 2 runs (192 atoms): 668 to 2,108 s each on 16 vCPUs (AMD EPYC, Intel Xeon).", "r²SCAN+rVV10 single point of a slab in our DFT code (192 atoms): 2,768 s on 16 vCPUs (Intel Xeon).", "r²SCAN+rVV10 relaxation of a slab in our DFT code, 3 runs (45 to 147 atoms): 29 to 69 s each on 16 vCPUs (AMD EPYC, Intel Xeon).", "r²SCAN+rVV10 single point of a slab in our DFT code, 4 runs (45 to 192 atoms): 21 to 352 s each on 16 vCPUs (AMD EPYC).", "r²SCAN+rVV10 relaxation of the film that starts from the table's slab in our DFT code (45 atoms): 69 s on 16 vCPUs (Intel Xeon).", "r²SCAN+rVV10 single point of the film that starts from the table's slab in our DFT code (45 atoms): 46 s on 16 vCPUs (Intel Xeon).", "HSE06 band edges of Li₂O, at listed points and over the zone, in our DFT code (3 atoms): 7 s on 16 vCPUs (AMD EPYC)."]}